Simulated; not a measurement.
{"formula": "Ra3TeSe2", "space_group": "P-3m1", "property": "effective masses", "method": {"name": "r²SCAN+rVV10 without spin–orbit coupling or phonons, as the bare bands' conductivity masses, averaged over each edge's carriers at 300 K", "program": "The DFT code and BoltzTraP2 26.3.1", "known_error": "In our tests against HSE06 with spin–orbit coupling, r²SCAN's mean masses were 8% off for the electrons of 12 semiconductors and 13% off for the holes of nine, which were mostly too light."}, "notes": ["A carrier's mass is the harmonic mean over directions.", "The distance to the next band is the least at one k-point, among the states within 0.1 eV of the edge.", "Spin–orbit coupling on its heavy atoms can change the masses markedly.", "Spin–orbit coupling splits a degenerate valence top, and can make the holes' density-of-states mass lighter.", "The remaining notes are on the crystal's structure and ground state.", "Nearly all the compounds of Ra from which the hull is built are copies of like elements' compounds, so a missing competing phase is likelier than usual.", "The gap in r²SCAN+rVV10 is typically 20 to 30% too narrow, by our tests.", "With spin–orbit coupling a gap in r²SCAN+rVV10 is usually too narrow, so it needn't be nearer the real one than the gap without."], "values": {"electron_mass_mₑ": 0.42, "electron_masses_by_direction_mₑ": {"in the ab plane": 0.42, "along c": 0.43}, "electron_density_of_states_mass_mₑ": 1.0, "effective_density_of_conduction_states_at_300_K_per_cm3": 2.6e+19, "conduction_bottom_at": "M", "distance_to_the_next_conduction_band_eV": 1.23, "hole_mass_mₑ": 1.3, "hole_masses_by_direction_mₑ": {"in the ab plane": 1.1, "along c": 2.3}, "hole_density_of_states_mass_mₑ": 2.2, "effective_density_of_valence_states_at_300_K_per_cm3": 8e+19, "valence_top_at": "Γ", "distance_to_the_next_valence_band_eV": 0.0}, "structure": {"cell": {"a": 4.903, "c": 12.037}, "sites": [["Ra", "1a", 0, 0, 0], ["Ra", "2d", "1/3", "2/3", 0.3201], ["Te", "1b", 0, 0, 0.5], ["Se", "2d", "1/3", "2/3", 0.8399]], "relaxed_in": "r²SCAN+rVV10", "starting_structure": "a guess, made by putting other elements into another crystal's structure, with its cell estimated from like compounds, by learned potentials and a fit to DFT's volumes"}, "ground_state": {"method": "r²SCAN+rVV10", "program": "dft", "energy_above_hull_meV_per_atom": 10, "magnetic_order": "none"}, "notes_on_the_results": {"notes": ["Two bands meet at the valence top, to within 5 meV."]}, "run_times": {"this_property": ["r²SCAN+rVV10 single point with band energies (6 atoms, 50 k-points, bands at 31 k-points): 36 s on 4 vCPUs (Intel Xeon).", "r²SCAN+rVV10 single point with band energies, 5 runs (6 atoms, 50 k-points): from 20 s (bands at 191 k-points) to 38 s (bands at 320 k-points) on 16 vCPUs (Intel Xeon), summing to 2.2 min.", "BoltzTraP2, band interpolation and Boltzmann transport (6 atoms, 4 bands, 641 irreducible k-points): 25 s on 4 vCPUs (AMD EPYC).", "Together these used 40 vCPU-minutes."]}}